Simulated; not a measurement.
{"series": "The ideal strength of diamond-cubic Si in tension along [1 1 1], by its share of As on Si sites", "what_changes": "the guest's share, in an ordered cell", "about": "These values are gathered from the members' own records, and the series may have further members that aren't given here. A pair of members is compared in the methods that have both. The methods disagree on it if two put it in opposite orders, each by more than any stated margin, and it's otherwise too close to tell if one is within that margin. Signs are counted likewise. A percentage is null where the mean size is within the margin. Agreement between methods doesn't show that they're right.", "quantities": [{"quantity": "the peak stress, in GPa", "methods_and_checks": ["The ideal strength is the first peak of the true stress against the engineering strain, along a path that keeps the cell's periodicity and the symmetry that the load leaves. It is an upper bound for a crystal with no defects, and real ones usually fail far below it. But where a guest's first peak comes at under 65% of the strain of the pure host's, its path is followed on, and a clearly higher peak is given in its place, unless the cell keeps a strain of over 5% along the load, or a change in energy of over 0.2 eV, once it's unloaded from there. Each functional followed its own path in VASP 6.6.1 (a patched build), but any value of HSE06's is an estimate from a single point. Earlier instabilities were tested only in the pure host. Values of this sort haven't been checked against measurements."], "members": [{"member": "1 of 32 Si sites", "note": "HSE06's estimate is rough, since on its coarser k-mesh the same estimate of r²SCAN's own stress is 7% off. At the highest stress, r²SCAN has a state with moments of up to 0.16 μB that is 1.1 meV an atom lower. On the same structure its stress is about 18.7 GPa, against 18.9 without spin.", "r2SCAN": 18.9, "PBEsol": 18.4, "RPBE": 16.1, "HSE06": 20.0}, {"member": "1 of 16 Si sites", "r2SCAN": 17.6, "PBEsol": 17.4, "RPBE": 14.9, "HSE06": 18.4}, {"member": "1 of 8 Si sites", "r2SCAN": 14.9, "PBEsol": 15.0, "RPBE": 12.6, "HSE06": 15.8}], "agreement": {"margin": 0.2, "all methods": {"on_each_member's_sign": {"agree": 3, "disagree": 0}, "on_each_pair's_order": {"agree": 3, "disagree": 0}}, "PBEsol against r2SCAN": {"on_each_member's_sign": {"agree": 3, "disagree": 0}, "on_each_pair's_order": {"agree": 3, "disagree": 0}, "mean_difference": -0.2, "mean_absolute_difference_as_percent_of_the_mean_size": 1.6, "mean_absolute_difference_in_changes_between_members_as_percent_of_their_mean_size": 15.0}, "RPBE against r2SCAN": {"on_each_member's_sign": {"agree": 3, "disagree": 0}, "on_each_pair's_order": {"agree": 3, "disagree": 0}, "mean_difference": -2.6, "mean_absolute_difference_as_percent_of_the_mean_size": 15.2, "mean_absolute_difference_in_changes_between_members_as_percent_of_their_mean_size": 12.5}, "HSE06 against r2SCAN": {"on_each_member's_sign": {"agree": 3, "disagree": 0}, "on_each_pair's_order": {"agree": 3, "disagree": 0}, "mean_difference": 0.933, "mean_absolute_difference_as_percent_of_the_mean_size": 5.4, "mean_absolute_difference_in_changes_between_members_as_percent_of_their_mean_size": 7.5}}}, {"quantity": "the peak stress's change from the pure host's, in per cent", "methods_and_checks": ["The ideal strength is the first peak of the true stress against the engineering strain, along a path that keeps the cell's periodicity and the symmetry that the load leaves. It is an upper bound for a crystal with no defects, and real ones usually fail far below it. But where a guest's first peak comes at under 65% of the strain of the pure host's, its path is followed on, and a clearly higher peak is given in its place, unless the cell keeps a strain of over 5% along the load, or a change in energy of over 0.2 eV, once it's unloaded from there. Each functional followed its own path in VASP 6.6.1 (a patched build), but any value of HSE06's is an estimate from a single point. Earlier instabilities were tested only in the pure host. Values of this sort haven't been checked against measurements."], "members": [{"member": "1 of 32 Si sites", "note": "HSE06's estimate is rough, since on its coarser k-mesh the same estimate of r²SCAN's own stress is 7% off. At the highest stress, r²SCAN has a state with moments of up to 0.16 μB that is 1.1 meV an atom lower. On the same structure its stress is about 18.7 GPa, against 18.9 without spin.", "r2SCAN": -11.6, "PBEsol": -8.9, "RPBE": -12.1}, {"member": "1 of 16 Si sites", "r2SCAN": -17.7, "PBEsol": -14.0, "RPBE": -18.7}, {"member": "1 of 8 Si sites", "r2SCAN": -30.2, "PBEsol": -25.6, "RPBE": -31.3}], "agreement": {"margin": 2.0, "all methods": {"on_each_member's_sign": {"agree": 3, "disagree": 0}, "on_each_pair's_order": {"agree": 3, "disagree": 0}}, "PBEsol against r2SCAN": {"on_each_member's_sign": {"agree": 3, "disagree": 0}, "on_each_pair's_order": {"agree": 3, "disagree": 0}, "mean_difference": 3.67, "mean_absolute_difference_as_percent_of_the_mean_size": 18.5, "mean_absolute_difference_in_changes_between_members_as_percent_of_their_mean_size": 10.2}, "RPBE against r2SCAN": {"on_each_member's_sign": {"agree": 3, "disagree": 0}, "on_each_pair's_order": {"agree": 3, "disagree": 0}, "mean_difference": -0.867, "mean_absolute_difference_as_percent_of_the_mean_size": 4.4, "mean_absolute_difference_in_changes_between_members_as_percent_of_their_mean_size": 3.2}}}]}